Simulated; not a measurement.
{"formula": "Zr2Cu3", "space_group": "P4/nmm", "property": "orbital make-up of the electronic states", "method": {"name": "r²SCAN, with Löwdin's projections of the states", "program": "our DFT code", "known_error": "In our tests on 61 crystals, our DFT code and VASP agreed within 0.05 eV on a centre and 1 point on a share nine times in ten, but another choice of orbitals often changes a share by 10 to 60% of itself, and typically moves a centre by 0.1 eV, or by 0.3 for an early metal's d and 0.7 for a metal's p."}, "notes": ["Our DFT code projects the states on free atoms' orbitals, made orthogonal by Löwdin's method, and our own script averages over energy, so counts and shares are approximate.", "A shell's centre is the mean energy of the middle 80% of its filled states, over all its element's atoms, and its marks are the means around their 10% and 90% points. Its count includes its share of the bonds, so a formally empty shell has one too.", "Energies are from the Fermi level, and states are counted down to −12 eV, or −17 for Zr 4d. A shell may have gaps between its marks, so its centre is a mean and needn't be a level. Weight in a distant band can pull a mark far out, and the centre too.", "Densities of states are of both spins, and are converged to about 5%, except beside narrow peaks and in dips. Those at the Fermi level are averaged over about 0.1 eV, so beside a steep edge they take in its tail.", "The rest of the states lies in shells that aren't named, such as most elements' outer s, or in no orbital, as between the atoms. Most metals' empty p shells aren't projected on, so their neighbours' counts and shares take in part of that weight."], "caution": "The crystal's structure or ground state is in some doubt; see the notes after the results.", "structure": {"origin_choice": 2, "cell": {"a": 3.298, "c": 14.816}, "sites": [["Zr", "2c", 0.25, 0.25, 0.0687], ["Zr", "2c", 0.25, 0.25, 0.6431], ["Cu", "2c", 0.25, 0.25, 0.2555], ["Cu", "2c", 0.25, 0.25, 0.4599], ["Cu", "2c", 0.25, 0.25, 0.8261]], "relaxed_in": "r²SCAN", "starting_structure": "a guess, made by putting other elements into another crystal's structure, and relaxing or resizing it with learned potentials"}, "values": {"filled_shells": {"Zr 4d": {"electrons_per_atom": 3.3, "centre_eV": -2.07, "lower_mark_eV": -4.7, "upper_mark_eV": -0.4}, "Cu 3d": {"electrons_per_atom": 9.7, "centre_eV": -3.5, "lower_mark_eV": -4.4, "upper_mark_eV": -2.6}}, "states_at_the_fermi_level_per_eV_per_atom": 0.34, "mean_states_per_eV_per_atom_in_ranges_from_the_fermi_level": {"−1.5 to 0 eV": 0.58, "−0.3 to 0 eV": 0.47, "0 to 0.3 eV": 0.36, "0 to 1.5 eV": 0.64}, "shares_at_the_fermi_level_percent": {"Zr 4d": 65, "Cu 3d": 8, "the rest": 26}, "states_at_the_fermi_level_per_eV_per_atom_of_its_element": {"Zr 4d": 0.55, "Cu 3d": 0.046}}, "ground_state": {"method": "r²SCAN", "program": "our DFT code", "energy_above_hull_meV_per_atom": 59, "magnetic_order": "antiferromagnetic", "kind_of_order_is_decided_in_this_method": false}, "notes_on_the_results": {"notes": ["Within 1.5 eV of the Fermi level the density of states, per eV and atom and averaged over about 0.1 eV, is highest (1.19) at the upper end of that range. Within 1.5 eV of the Fermi level it is lowest (0.32) at +0.10 eV.", "The remaining notes are on the crystal's structure and ground state.", "Learned potentials relaxed some other structures of this formula and put them higher, and DFT didn't calculate them, so one may still be lower.", "The magnetic order is undecided, since the lowest states are too close to rank with confidence. DFT often gives a metal weak moments that the real one lacks, so this one's may not be real."]}, "run_times": {"this_property": ["Our DFT code, r²SCAN single point with density of states (10 atoms, 363 k-points, 2,000-point k-mesh for the density of states, spin-polarised): 88 s on 16 vCPUs (AMD EPYC)."]}}